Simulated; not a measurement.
{"formula": "Li8Ta2O9", "space_group": "P-1", "property": "effective masses", "method": {"name": "r²SCAN without spin–orbit coupling or phonons, as the bare bands' conductivity masses, averaged over each edge's carriers at 300 K", "program": "The DFT code and BoltzTraP2 26.3.1", "known_error": "We have no test on bands as narrow as its holes', whose masses depend strongly on the functional, and whose real carriers often hop as small polarons, while in our tests the electrons' masses of 12 semiconductors were 8% off HSE06's."}, "notes": ["A carrier's mass is the harmonic mean over directions.", "The distance to the next band is the least at one k-point, among the states within 0.1 eV of the edge.", "Coordinates of k are in the reciprocal axes of the conventional cell.", "The remaining notes are on the crystal's structure and ground state.", "In a wide-gap oxide of Ti, V, Nb, Ta, Mo or W, the gap in r²SCAN is typically 0 to 15% below the measured edge of absorption, by our tests."], "caution": "Some of these results are doubtful; see the notes after them.", "values": {"electron_mass_mₑ": 1.4, "electron_masses_by_direction_mₑ": {"along a": 0.57, "at 7° from the normal to the ab plane": 2.5, "at 8° from the normal to the ac plane": 33}, "electron_density_of_states_mass_mₑ": 2.4, "effective_density_of_conduction_states_at_300_K_per_cm3": 9.6e+19, "conduction_bottom_at": "Γ", "distance_to_the_next_conduction_band_eV": 0.04, "hole_mass_mₑ": 10, "hole_masses_by_direction_mₑ": {"at 2° from a": 6.8, "at 2° from the normal to the ac plane": 8.9, "at 3° from the normal to the ab plane": 32}, "hole_density_of_states_mass_mₑ": 15, "effective_density_of_valence_states_at_300_K_per_cm3": 1.4e+21, "valence_top_at": "zone-boundary point k = (0, 0.5, −0.5)", "distance_to_the_next_valence_band_eV": 0.0}, "structure": {"cell": {"a": 5.846, "b": 8.753, "c": 15.172, "alpha": 87.21, "beta": 79.21, "gamma": 70.63}, "sites": [["Li", "2i", 0.0259, 0.1259, 0.0415], ["Li", "2i", 0.0695, 0.6217, 0.4637], ["Li", "2i", 0.0909, 0.878, 0.7354], ["Li", "2i", 0.0976, 0.4095, 0.1404], ["Li", "2i", 0.1726, 0.6242, 0.237], ["Li", "2i", 0.1753, 0.8704, 0.5369], ["Li", "2i", 0.2061, 0.3729, 0.9603], ["Li", "2i", 0.242, 0.9095, 0.3479], ["Li", "2i", 0.287, 0.6269, 0.0493], ["Li", "2i", 0.2897, 0.3757, 0.764], ["Li", "2i", 0.3292, 0.1295, 0.4459], ["Li", "2i", 0.3716, 0.8388, 0.1587], ["Li", "2i", 0.4188, 0.379, 0.5219], ["Li", "2i", 0.4405, 0.877, 0.9794], ["Li", "2i", 0.4481, 0.1237, 0.2623], ["Li", "2i", 0.4727, 0.6602, 0.6468], ["Ta", "2i", 0.0077, 0.375, 0.3487], ["Ta", "2i", 0.1403, 0.1231, 0.8558], ["Ta", "2i", 0.2427, 0.129, 0.6391], ["Ta", "2i", 0.391, 0.6254, 0.8543], ["O", "2i", 0.0223, 0.355, 0.857], ["O", "2i", 0.0361, 0.1384, 0.5549], ["O", "2i", 0.0408, 0.874, 0.2524], ["O", "2i", 0.1021, 0.3766, 0.6591], ["O", "2i", 0.1005, 0.6351, 0.9401], ["O", "2i", 0.1304, 0.1434, 0.3433], ["O", "2i", 0.1459, 0.8889, 0.0632], ["O", "2i", 0.194, 0.6238, 0.7496], ["O", "2i", 0.205, 0.3852, 0.4359], ["O", "2i", 0.2641, 0.8733, 0.8414], ["O", "2i", 0.277, 0.6128, 0.5605], ["O", "2i", 0.3088, 0.3724, 0.247], ["O", "2i", 0.3413, 0.1117, 0.9426], ["O", "2i", 0.3591, 0.8968, 0.6425], ["O", "2i", 0.4217, 0.1255, 0.7501], ["O", "2i", 0.4231, 0.3627, 0.0569], ["O", "2i", 0.4753, 0.8556, 0.441], ["O", "2i", 0.4886, 0.6056, 0.1559]], "relaxed_in": "r²SCAN", "starting_structure": "a guess, made by putting other elements into another crystal's structure, and relaxing or resizing it with learned potentials"}, "ground_state": {"method": "r²SCAN", "program": "dft", "energy_above_hull_meV_per_atom": 0, "magnetic_order": "none"}, "notes_on_the_results": {"notes": ["HSE06 puts the valence top at zone-boundary point k = (0, 0, 0.5), so the holes' masses may differ from these."]}, "run_times": {"this_property": ["r²SCAN single point with band energies, 6 runs (76 atoms, 16 k-points): from 20 s (bands at 1 k-point) to 4.3 min (bands at 320 k-points) on 16 vCPUs (AMD EPYC), summing to 15 min.", "BoltzTraP2, band interpolation and Boltzmann transport (76 atoms, 24 bands, 555 irreducible k-points): 7 s on 4 vCPUs (AMD EPYC).", "Together these used 3.9 vCPU-hours."]}}